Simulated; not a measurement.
{"formula": "NiTi4Te8", "space_group": "C2/m", "property": "magnetic ground state among collinear orders", "method": {"name": "r²SCAN+rVV10", "program": "dft", "known_error": "On metals of V to Ni other than oxides and halides in our tests, it told rightly whether a magnet has a net moment or is an antiferromagnet in 82 of 96, made strong magnets' net moments 14% too large on average, and gave moments to 13 of 22 that have no magnetic order. Its competing phases and elements may have used any of our builds. Put on one zero, their energies agreed within 0.13 meV per atom in nine of ten, but about one magnetic run in fifty ended in another state."}, "notes": ["The moments are spins alone, and a site's is that within a sphere whose radius is about 0.4 of its atom's shortest bond.", "A label such as Ti2 counts that element's sites, in the structure's order.", "The values with spin–orbit coupling rest on a further run, with no atom moved and the spins started along c. All the others leave it out.", "Plain r²SCAN's moments in the antiferromagnetic metals that we tested were about right where the measured ones are large, but 1 to 2 μB too high where those are about 2 μB or less. Plain r²SCAN also gives moments, small or large, to many metals that have no magnetic order."], "caution": "Some of these results are doubtful; see the notes after them.", "values": {"magnetic_order": "antiferromagnetic", "kind_of_order_is_decided_in_this_method": false, "net_moment_μB_per_formula_unit": 0.0, "site_moments_μB": {"Ni": [0.4, -0.4], "Ti2": [0.2, -0.2]}, "with_spin_orbit": {"sizes_of_spin_moments_μB": {"Ni": 0.34, "Ti": {"from": 0.0, "to": 0.17}}}, "without_it_on_the_same_k_points": {"sizes_of_spin_moments_μB": {"Ni": 0.37, "Ti": {"from": 0.0, "to": 0.17}}}, "list_of_orders": [{"order": "the ground state's order (spins opposed in all of the Ni–Ti2 pairs at 3.15 Å, all at 4.96 Å and none of the Ni–Ni pairs at 7.38 Å)", "energy_meV_per_magnetic_atom": -3.7}, {"order": "spins opposed in all of the Ni–Ni pairs at 7.38 Å (no moment on Ti)", "energy_meV_per_magnetic_atom": -2.0}, {"order": "parallel spins (0.2 μB on Ni and no moment on Ti)", "energy_meV_per_magnetic_atom": 0}]}, "structure": {"cell": {"a": 12.637, "b": 7.642, "c": 9.102, "beta": 133.65}, "sites": [["Ni", "2a", 0, 0, 0], ["Ti", "4h", 0, 0.2621, 0.5], ["Ti", "4i", 0.2528, 0, 0.0071], ["Te", "4i", 0.0451, 0, 0.3341], ["Te", "4i", 0.4483, 0, 0.6681], ["Te", "8j", 0.2011, 0.2516, 0.1687]], "relaxed_in": "r²SCAN+rVV10", "starting_structure": "a guess, made by putting other elements into another crystal's structure, and relaxing or resizing it with learned potentials"}, "ground_state": {"method": "r²SCAN+rVV10", "program": "dft", "energy_above_hull_meV_per_atom": 37}, "notes_on_the_results": {"notes": ["By their coarse meshes of k-points, the list's energies can be several meV off.", "The magnetic order is undecided, since the lowest states are too close to rank with confidence. The values are for one of them. Spins are parallel out to 7.38 Å, and opposed in all of the Ni–Ni pairs at 7.61 Å and in none at 7.64 Å. The spins form alternating (001) layers, 6.6 Å apart. DFT often gives a metal weak moments that the real one lacks, so this one's may not be real.", "This is the lowest state found from six collinear starts. The list's distances and energies, per Ni, are from rougher runs with fewer k-points, on the structure relaxed from parallel spins. With the full k-points, and relaxed only where that promised a gain, this state lies 3.1 meV per Ni below parallel spins. Relaxing this order promised next to no gain, so its structure is the one to which the parallel start relaxed. The list leaves out the state without moments, which lies at +3.7."]}}